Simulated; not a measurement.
{"material": "amorphous Al₅₀Ta₃₀Si₂₀ oxide", "family": "silicate, aluminate and oxynitride glasses", "design": {"Al": 50, "Mg": 0, "Sr": 0, "La": 0, "Y": 0, "Sc": 0, "Ta": 30, "Ti": 0, "nitrogen": 0}, "nominal_atomic_percent": {"Al": 17.24, "Ta": 10.35, "Si": 6.9, "O": 65.52}, "method": "One small cell of this glass, which a learned potential quenched from the melt. r²SCAN in the DFT code relaxed the atoms without spin, in a cell whose volume the potential had set, and HSE06 was run on the result. A gap lies between a cell's highest filled and lowest empty levels at Γ, so tail and defect states count. The formation energy is from the elements' crystals and O₂ and N₂ molecules, with no correction. The quench is many orders of magnitude faster than any real melt's, and the glass has no hydrogen or pores, so a deposited film may be denser or lighter. This composition may crystallise or unmix when it is really melted.", "check_against_measurements": "None of these values has been checked against measurements.", "atoms_in_the_cell": {"Al": 14, "O": 53, "Si": 6, "Ta": 8}, "shows_crystalline_order": false, "formation_energy_ev_per_atom": -3.008, "r2scan_gap_ev": 3.863, "hse06_gap_ev": 5.021, "relaxation": {"converged": true, "steps": 9, "energy_change_ev": -0.16, "largest_force_left_ev_per_angstrom": 0.042}, "structure_from_the_learned_potential": {"cubic_cell_side_angstrom": 10.364, "positions_angstrom": {"Al": [[0.607, 2.511, 4.816], [2.106, 6.996, 8.27], [0.47, 2.019, 7.758], [7.778, 7.365, 4.864], [8.242, 8.434, 1.791], [1.369, 9.502, 8.113], [5.012, 5.114, 2.993], [0.924, 8.648, 0.777], [1.051, 1.639, 0.019], [4.696, 6.788, 5.758], [6.434, 2.371, 2.073], [8.362, 3.224, 6.637], [6.815, 8.916, 9.277], [0.233, 8.372, 5.844]], "O": [[5.131, 1.652, 2.885], [1.525, 3.332, 3.585], [7.5, 5.675, 4.535], [2.091, 8.134, 1.945], [7.016, 3.288, 5.343], [1.105, 5.358, 1.337], [3.722, 6.718, 7.393], [8.158, 9.836, 8.669], [4.342, 9.233, 2.259], [3.031, 0.414, 4.033], [4.509, 1.482, 8.793], [3.087, 9.797, 7.946], [6.834, 2.993, 7.718], [0.953, 0.725, 8.865], [2.514, 2.401, 0.645], [4.426, 3.978, 7.831], [9.46, 5.305, 10.041], [7.764, 10.104, 6.039], [9.301, 4.36, 7.574], [1.241, 5.539, 8.532], [1.052, 8.799, 4.373], [6.901, 8.266, 0.639], [7.826, 8.124, 3.362], [10.35, 1.064, 3.985], [0.479, 3.109, 9.157], [6.451, 2.223, 0.348], [6.177, 7.978, 5.639], [8.5, 10.148, 1.658], [6.488, 7.326, 8.64], [4.678, 5.176, 4.762], [1.439, 7.989, 7.022], [5.161, 9.521, 9.813], [5.295, 6.629, 2.216], [3.656, 4.431, 2.19], [5.674, 9.819, 7.49], [5.416, 0.096, 4.95], [9.782, 7.539, 1.161], [9.09, 1.659, 7.285], [0.049, 2.518, 1.287], [9.159, 7.51, 5.825], [10.236, 9.801, 6.956], [1.307, 2.334, 6.341], [9.421, 3.449, 4.991], [0.672, 0.063, 1.051], [8.117, 2.287, 2.709], [5.692, 4.724, 9.898], [4.332, 2.44, 5.303], [3.671, 7.734, 4.666], [6.391, 4.05, 2.711], [4.079, 6.997, 9.984], [9.075, 5.164, 2.329], [1.403, 8.287, 9.488], [5.904, 5.666, 6.769]], "Si": [[4.45, 1.18, 4.238], [9.931, 5.845, 1.121], [4.457, 10.271, 8.52], [10.306, 4.644, 8.785], [6.226, 9.585, 5.98], [8.758, 0.032, 7.293]], "Ta": [[9.659, 1.072, 2.288], [5.329, 3.848, 6.106], [2.746, 8.898, 3.572], [5.671, 2.937, 9.175], [8.142, 4.196, 3.699], [2.004, 3.745, 1.862], [5.177, 6.044, 8.604], [4.966, 8.004, 1.05]]}}, "structure_relaxed_by_dft": {"cubic_cell_side_angstrom": 10.364, "positions_angstrom": {"Al": [[0.611, 2.494, 4.779], [2.071, 6.996, 8.262], [0.493, 2.015, 7.747], [7.779, 7.38, 4.884], [8.273, 8.434, 1.812], [1.373, 9.498, 8.114], [5.008, 5.126, 3.009], [0.936, 8.659, 0.785], [1.081, 1.636, 0.02], [4.679, 6.803, 5.782], [6.433, 2.378, 2.07], [8.371, 3.229, 6.637], [6.824, 8.906, 9.284], [0.196, 8.368, 5.867]], "O": [[5.13, 1.609, 2.842], [1.554, 3.293, 3.548], [7.509, 5.695, 4.505], [2.067, 8.135, 1.981], [7.034, 3.339, 5.387], [1.108, 5.356, 1.299], [3.698, 6.717, 7.42], [8.154, 9.849, 8.684], [4.346, 9.195, 2.237], [3.03, 0.414, 4.006], [4.501, 1.456, 8.796], [3.107, 9.733, 7.982], [6.804, 2.986, 7.729], [1.003, 0.736, 8.852], [2.537, 2.447, 0.599], [4.415, 3.949, 7.826], [9.433, 5.293, 10.047], [7.757, 10.12, 6.045], [9.262, 4.395, 7.56], [1.213, 5.54, 8.514], [1.033, 8.802, 4.402], [6.942, 8.263, 0.65], [7.849, 8.141, 3.384], [10.332, 1.05, 3.942], [0.464, 3.115, 9.133], [6.453, 2.235, 0.339], [6.177, 7.994, 5.632], [8.559, 10.126, 1.615], [6.482, 7.3, 8.67], [4.655, 5.195, 4.769], [1.435, 8.002, 7.014], [5.182, 9.505, 9.831], [5.315, 6.642, 2.251], [3.685, 4.447, 2.151], [5.682, 9.797, 7.497], [5.409, 0.087, 4.945], [9.791, 7.524, 1.179], [9.089, 1.67, 7.295], [0.093, 2.524, 1.284], [9.128, 7.496, 5.886], [10.23, 9.814, 6.968], [1.296, 2.307, 6.309], [9.426, 3.451, 4.966], [0.707, 0.075, 1.051], [8.107, 2.287, 2.706], [5.649, 4.705, 9.899], [4.38, 2.457, 5.247], [3.654, 7.746, 4.681], [6.379, 4.044, 2.741], [4.08, 6.995, 10.01], [9.095, 5.151, 2.336], [1.39, 8.286, 9.492], [5.855, 5.691, 6.774]], "Si": [[4.453, 1.168, 4.208], [9.938, 5.835, 1.114], [4.474, 10.233, 8.536], [10.276, 4.645, 8.779], [6.225, 9.595, 5.98], [8.75, 0.043, 7.298]], "Ta": [[9.646, 1.108, 2.255], [5.319, 3.864, 6.119], [2.702, 8.9, 3.598], [5.648, 2.92, 9.176], [8.142, 4.213, 3.694], [2.031, 3.761, 1.84], [5.145, 6.05, 8.635], [5.01, 8.002, 1.063]]}}, "run_times": ["a learned potential's quench at 7 K/ps in LAMMPS, 4 melts to a run, 4 runs (398 to 400 atoms): 3,467 to 3,906 s each on 4 vCPUs (AMD EPYC).", "a learned potential's quench of 6 small cells in LAMMPS (81 atoms): 228 s on 4 vCPUs (AMD EPYC).", "r²SCAN relaxation, 6 runs (78 to 81 atoms): 26 to 47 s each on 16 vCPUs (AMD EPYC, Intel Xeon).", "r²SCAN single point, 6 runs (78 to 81 atoms): 5 to 17 s each on 16 vCPUs (AMD EPYC, Intel Xeon).", "HSE06 single point, 6 runs (78 to 81 atoms): 14 to 62 s each on 16 vCPUs (AMD EPYC, Intel Xeon)."]}